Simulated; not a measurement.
{"capacitor": "A film of wurtzite AlN (0001), 8 cation planes thick, at the polar bulk's lattice, between IrAl(110) electrodes, polarised upwards, with one N moved from the film's outermost layer into the electrode at the top face", "model": "It's a periodic stack at 0 K, which starts as one domain with abrupt, coherent interfaces, though the search may move their outermost anions. One slab of the electrode joins the film's top to the next image's bottom, which shorts the capacitor. The cell's area is 83.3 Å², each plane has 10 of the film's cations, and the electrodes are strained onto it. Unless a change is named, the film starts stoichiometric, in whole bilayers. Polarisation is counted from the flat, layered form's, so it points to the metal-polar face.", "method": "Plane-wave PAW DFT in VASP 6.6.1 at 520 eV, with 2 irreducible k-points, Gaussian smearing of 0.15 eV and no spin. For each face the learned potential PET-MAD proposed structures, from a basin-hopping search of the registry and the outermost atoms' places, at one orientation of the electrode. The whole stack's atoms and its third cell vector were then relaxed in r²SCAN+rVV10, with PET-MAD proposing the steps. Every other method is a single point on that structure. In that relaxed stack PET-MAD tried 10 anions to take and 24 places for the atom. After three DFT steps its best starts had 0.00 eV and 0.26 eV over the one that was relaxed in r²SCAN+rVV10, as a neutral cell. The defect repeats every 83 Å² (1.2×10¹⁴ cm⁻²), with its nearest image 5.4 Å away. A defect can trade electrons with the electrodes, and a charged one is then a sheet of charge, which can cost more than a dilute one would. No atom enters or leaves the cell. Where atoms took each other's sites, the defect is given where it ended. The emptied site is carried with the cation planes beside it. The bands' shifts are those of the electrostatic potential at the cations. A barrier is the distance from the Fermi level to the film's band edge, extrapolated to its outermost cations along the straight line of the electrostatic potential at its middle's atoms, whose slope is the field. In a polar (001) fluorite that line is fitted with a tail from each face, which falls to 31% a plane, so its field is the one that the middle would have without the faces' distortions. r²SCAN+rVV10's edges are those of a crystal that repeats the film's middle, on a Γ-centred mesh and without spin–orbit coupling. A layer's offset is null where it lacks a fifth or more of the bulk's anions.", "known_errors": "These energies have no measured values to be checked against. Faces of nearly the same energy can have very different barriers, and the search can miss a lower one. Between HfO₂, Hf₀.₅Zr₀.₅O₂ and ZrO₂ on one electrode, beyond the usual shift between those films, 30% of the barriers differed by over 0.25 eV (14% of their mean), and the worst by 2.5 eV, which can reverse the change on switching. So such a difference may come from the face that was found, and not from the film or electrode.", "numerical_checks": "The relaxation took 4 DFT points, and left a largest force of 0.024 eV/Å. A single point with spin ended with no moment over 0.05 µB.", "doubts": ["The electrode is strained by up to 5.8%.", "Some of these results are doubtful; see the notes after them."], "the_film's_bulk": {"lattice": "stress-free", "atoms_in_its_cell": 4, "that_cell's_r²SCAN+rVV10_edges_A": [3.101, 3.101, 4.968], "angles_deg": [90.0, 90.0, 120.0], "gaps_eV": {"r²SCAN+rVV10": 4.93, "PBEsol": 4.22, "LDA": 4.32, "RPBE": 4.34, "TASK": 6.01, "HSE06": 5.67}, "the_polar_phase's_r²SCAN+rVV10_polarisation_across_the_film_uC_per_cm2": 135.2, "its_PBEsol_optical_permittivity": 4.7}, "the_electrodes": {"crystal": "CsCl-type IrAl", "face": "IrAl(110)", "r²SCAN+rVV10_bulk_a_b_c_A": [2.99, 2.99, 2.99], "principal_strains_to_fit_the_film_percent": [5.8, 3.7], "atomic_planes": 5, "atoms_in_its_first_plane": {"Al": 6, "Ir": 6}}, "energy_to_make_it_eV": {"r²SCAN+rVV10": 4.54, "PBEsol": 3.94, "LDA": 3.72, "RPBE": 4.56, "the_methods_agree_in_sign": "yes", "PBEsol_on_a_finer_k-mesh": 4.1}, "without_the_defect": {"outcome": "It stays polar, with 100% of the bulk's polarisation across its middle.", "r²SCAN+rVV10_barriers_at_the_bottom_and_top_eV": {"for_electrons": [3.07, 3.11], "for_holes": [1.86, 1.82]}}, "r²SCAN+rVV10_surroundings": {"the_emptied_site": {"height_above_the_bottom_cation_plane_A": 16.68, "its_nearest_atoms_before_A": "Al 1.85; Al 1.86; Al 1.87; Al 1.91; N 2.99; N 3.00; N 3.00", "and_after_A": "Al 1.76; Al 1.79; Al 1.87; Al 2.31; Ir 2.65; N 2.92"}, "the_moved_or_added_atom": {"height_above_the_bottom_cation_plane_A": 21.65, "its_nearest_atoms_A": "Al 1.86; Al 1.92; Ir 2.06; Ir 2.11; Al 2.12; Al 2.84", "Bader_charge_e": -1.88, "depth_past_the_electrode's_first_plane_of_metal_A": 1.81}, "electrons_that_the_electrode's_own_atoms_gain_at_the_bottom_and_top_by_Bader": [-0.22, -0.57], "cation_planes_from_the_bottom": {"height_A": [0.0, 2.48, 4.97, 7.45, 9.93, 12.41, 14.9, 17.44], "cations'_offset_above_their_layer's_anions_A": [0.57, 0.58, 0.58, 0.58, 0.58, 0.58, 0.59, 0.64], "that_offset_in_the_bulk_A": [0.59, 0.59, 0.59, 0.59, 0.59, 0.59, 0.59, 0.59], "states_at_the_Fermi_level_per_eV_and_cation": [0.005, 0.00064, 6.6e-05, 3.8e-05, 0.00017, 0.0022, 0.014, 0.028], "cations'_mean_Bader_charge_e": [2.39, 2.4, 2.4, 2.4, 2.4, 2.4, 2.34, 2.2], "that_offset_without_the_defect_A": [0.57, 0.59, 0.59, 0.59, 0.59, 0.59, 0.59, 0.62], "the_defect's_shift_of_the_bands_against_the_Fermi_level_eV": [0.03, -0.01, -0.04, -0.08, -0.11, -0.15, -0.17, -0.11]}}, "r²SCAN+rVV10_structure": {"formula": "N80Al110Ir30", "cell_A": [[0.0, 5.371, 0.0], [-15.503, 0.0, 0.0], [1.663, 2.244, 30.694]], "only_these_atoms_are_printed": "those within 4.5 Å of the defect", "the_emptied_site_x_y_z_A": [-6.23, 0.06, 16.68], "atoms_x_y_z_A": "N -4.63 0.92 14.29; N -6.20 3.58 14.29; N -3.11 3.62 14.29; N -7.74 0.90 14.32; N -9.28 3.58 14.32; Al -6.18 0.00 14.81; Al -4.64 2.71 14.87; Al -7.74 2.67 14.92; Al -3.09 0.03 14.92; Al -9.27 5.36 14.95; N -4.71 2.70 16.76; N -7.70 2.70 16.82; N -3.15 0.05 16.83; N -9.23 5.33 16.87; Al -4.81 0.88 17.30; Al -6.19 3.75 17.31; Al -9.33 3.48 17.39; Al -3.16 3.60 17.46; Al -7.95 1.06 17.85; Ir -6.02 5.34 19.32; Ir -9.63 1.93 19.68; Al -3.65 0.78 19.87; Al -9.65 4.65 19.87; Al -6.21 2.58 19.90; Ir -3.72 3.45 19.93; N -6.92 2.26 21.65; Al -8.20 0.90 21.66; Ir -8.26 3.82 21.77; Al -5.14 4.47 21.78; Al -10.65 2.76 21.91; Ir -4.95 1.58 21.92; Al -2.57 2.61 21.96; Ir -10.68 0.12 21.99; Al -6.64 2.61 23.72; Ir -6.50 5.26 23.83; Ir -9.27 1.84 23.91; Ir -4.02 3.52 23.95; Al -9.23 4.51 23.95; Al -3.96 0.82 24.04; Al -7.88 0.87 25.78"}, "notes_on_the_results": {"doubts": ["In the capacitor that it's compared with, a finer k-mesh moves PBEsol's barriers by up to 0.042 eV (1.0% of its gap), and the voltage across the film from 0.012 to -0.050 V."]}, "run_times": ["r²SCAN+rVV10 relaxation of the film's bulk crystal in VASP (4 atoms): 126 s on 32 vCPUs (AMD EPYC).", "r²SCAN+rVV10, PBEsol, LDA, RPBE, TASK band edges of the film's bulk crystal in VASP (4 atoms): 22 s on 32 vCPUs (AMD EPYC).", "HSE06 band edges of the film's bulk crystal in VASP (4 atoms): 49 s on 32 vCPUs (AMD EPYC).", "r²SCAN+rVV10 Berry phases and PBEsol optical permittivity of the film's bulk crystal in VASP (4 atoms): 206 s on 32 vCPUs (Intel Xeon).", "r²SCAN+rVV10 relaxation of an electrode's bulk crystal in VASP (2 atoms): 121 s on 16 vCPUs (AMD EPYC).", "search for an interface's structure with the learned potential PET-MAD, 2 runs (140 atoms): 453 to 900 s each on 32 vCPUs (AMD EPYC).", "first relaxation of a capacitor with the learned potential PET-MAD (220 atoms): 25 s on 8 vCPUs (AMD EPYC).", "r²SCAN+rVV10 relaxation of a capacitor in VASP, with steps from PET-MAD, 3 runs (220 atoms): 1,542 to 4,299 s each on 32 vCPUs (AMD EPYC).", "search for a defect's site with the learned potential PET-MAD, 2 runs (220 atoms): 313 to 448 s each on 32 vCPUs (AMD EPYC).", "r²SCAN+rVV10 single point of a capacitor in VASP, with Bader charges by critic2, 2 runs (220 atoms): 721 to 1,002 s each on 32 vCPUs (AMD EPYC).", "PBEsol, LDA, RPBE single points of a capacitor in VASP, 2 runs (220 atoms): 1,006 to 1,068 s each on 32 vCPUs (AMD EPYC).", "PBEsol single point of a capacitor in VASP, 2 runs (220 atoms): 613 to 752 s each on 32 vCPUs (AMD EPYC, Intel Xeon).", "r²SCAN+rVV10 single point of a capacitor with spin in VASP, 2 runs (220 atoms): 1,271 to 2,250 s each on 32 vCPUs (Intel Xeon).", "TASK single point of a capacitor in VASP (220 atoms): 946 s on 32 vCPUs (AMD EPYC).", "r²SCAN+rVV10 band edges and Berry phase of a crystal that repeats the film's middle in VASP (4 atoms): 39 s on 32 vCPUs (Intel Xeon)."]}